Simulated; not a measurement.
{"series": "Selective deposition: RuO₄ [ruthenium tetroxide] on a layer of EtOH [ethanol] on each surface", "what_changes": "the surface", "about": "These values are gathered from the members' own records, and the series may have further members that aren't given here. A pair of members is compared in the methods that have both. The methods disagree on it if two put it in opposite orders, each by more than any stated margin, and it's otherwise too close to tell if one is within that margin. Signs are counted likewise. A percentage is null where the mean size is within the margin. Agreement between methods doesn't show that they're right.", "quantities": [{"quantity": "the whole precursor's adsorption energy on the full layer, in eV", "methods_and_checks": ["Plane-wave PAW DFT on slabs in the DFT code. Learned potentials proposed the structures, r²SCAN+rVV10 converged them, and any other method is a single point on those. Energies have no zero-point terms. Each member has the fastest of its searched reactions, by transition-state theory at 250 °C and 10 Pa, so the sort can change along the series. A product can fall back until its by-product leaves, or until a further step uses it up, which is assumed to take a second. An H atom that splits off an arriving molecule on a metal is assumed not to return. The layer is one packing in a small periodic cell, on an ideal slab, and a missing molecule repeats in every cell. A real layer has a range of gaps, and boundaries and dirt, and can spread aside to make room. A co-reactant can also change it, as by hydrolysing a silane's remaining ligands. So these numbers don't say whether a real film grows. No barrier in a layer has been checked against a measurement. Forty cases on layers were searched again, from another seed and with twice the effort. In r²SCAN+rVV10, 76 bound states moved by 0.06 eV on average (5% of the binding), and three were lower by 0.2 to 0.9 eV. 126 reactions' tops moved by 0.15 eV (13% of their mean distance from the gas's level): 12 were lower by 0.2 to 1.3 eV, and 14 higher by 0.2 to 1.0. So the fastest rate at 250 °C moved over a hundredfold on 17 of 75 faces. Both searches share their potentials and their rules for sites, and can miss the same path. These are calculated steps on ideal slabs, and no forecast of whether or where a film grows, even where the methods agree. A rule that we built on such steps called 22 of 50 published cases of selective deposition rightly (44%), where always saying “no selectivity” gets 25."], "members": [{"member": "bare Cu(111)", "r²SCAN+rVV10": -3.35, "rev-vdW-DF2": -2.31, "optB88-vdW": -2.51}, {"member": "bare Ru(0001)", "note": "It's held by a transfer of charge, with no bond, and so this depends on its coverage.", "r²SCAN+rVV10": -1.1, "rev-vdW-DF2": -0.93, "optB88-vdW": -1.11}]}, {"quantity": "the energy of the fastest reaction's top on the full layer, from the reactants, in eV", "methods_and_checks": ["Plane-wave PAW DFT on slabs in the DFT code. Learned potentials proposed the structures, r²SCAN+rVV10 converged them, and any other method is a single point on those. Energies have no zero-point terms. Each member has the fastest of its searched reactions, by transition-state theory at 250 °C and 10 Pa, so the sort can change along the series. A product can fall back until its by-product leaves, or until a further step uses it up, which is assumed to take a second. An H atom that splits off an arriving molecule on a metal is assumed not to return. The layer is one packing in a small periodic cell, on an ideal slab, and a missing molecule repeats in every cell. A real layer has a range of gaps, and boundaries and dirt, and can spread aside to make room. A co-reactant can also change it, as by hydrolysing a silane's remaining ligands. So these numbers don't say whether a real film grows. No barrier in a layer has been checked against a measurement. Forty cases on layers were searched again, from another seed and with twice the effort. In r²SCAN+rVV10, 76 bound states moved by 0.06 eV on average (5% of the binding), and three were lower by 0.2 to 0.9 eV. 126 reactions' tops moved by 0.15 eV (13% of their mean distance from the gas's level): 12 were lower by 0.2 to 1.3 eV, and 14 higher by 0.2 to 1.0. So the fastest rate at 250 °C moved over a hundredfold on 17 of 75 faces. Both searches share their potentials and their rules for sites, and can miss the same path. These are calculated steps on ideal slabs, and no forecast of whether or where a film grows, even where the methods agree. A rule that we built on such steps called 22 of 50 published cases of selective deposition rightly (44%), where always saying “no selectivity” gets 25."], "members": [{"member": "bare Cu(111)", "note": "RuO₄ → RuO₃* + O*. Its top is a constrained structure, and no saddle. Somewhere on its path inhibitors have moved across the face, with no barrier calculated for that.", "r²SCAN+rVV10": -3.15, "rev-vdW-DF2": -2.18, "optB88-vdW": -2.42}]}, {"quantity": "the whole precursor's adsorption energy on the layer with one molecule missing, in eV", "methods_and_checks": ["Plane-wave PAW DFT on slabs in the DFT code. Learned potentials proposed the structures, r²SCAN+rVV10 converged them, and any other method is a single point on those. Energies have no zero-point terms. Each member has the fastest of its searched reactions, by transition-state theory at 250 °C and 10 Pa, so the sort can change along the series. A product can fall back until its by-product leaves, or until a further step uses it up, which is assumed to take a second. An H atom that splits off an arriving molecule on a metal is assumed not to return. The layer is one packing in a small periodic cell, on an ideal slab, and a missing molecule repeats in every cell. A real layer has a range of gaps, and boundaries and dirt, and can spread aside to make room. A co-reactant can also change it, as by hydrolysing a silane's remaining ligands. So these numbers don't say whether a real film grows. No barrier in a layer has been checked against a measurement. Forty cases on layers were searched again, from another seed and with twice the effort. In r²SCAN+rVV10, 76 bound states moved by 0.06 eV on average (5% of the binding), and three were lower by 0.2 to 0.9 eV. 126 reactions' tops moved by 0.15 eV (13% of their mean distance from the gas's level): 12 were lower by 0.2 to 1.3 eV, and 14 higher by 0.2 to 1.0. So the fastest rate at 250 °C moved over a hundredfold on 17 of 75 faces. Both searches share their potentials and their rules for sites, and can miss the same path. These are calculated steps on ideal slabs, and no forecast of whether or where a film grows, even where the methods agree. A rule that we built on such steps called 22 of 50 published cases of selective deposition rightly (44%), where always saying “no selectivity” gets 25."], "members": [{"member": "bare Cu(111)", "r²SCAN+rVV10": -3.78, "rev-vdW-DF2": -2.79, "optB88-vdW": -2.98}, {"member": "bare Ru(0001)", "r²SCAN+rVV10": -3.85, "rev-vdW-DF2": -3.05, "optB88-vdW": -3.25}]}]}